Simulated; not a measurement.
{"material": "Fm-3m Pt(100) on I-4 ZnGa₂Te₄(100)", "family": "metals on semiconductors and insulators", "design": {"substrate": "ZnGa2Te4", "film": "Pt", "fit": 1}, "method": "One abrupt interface between two stoichiometric slabs in vacuum, at 0 K, with the film strained to the substrate. Indices are on the axes of each space group's standard setting. Each crystal was relaxed beforehand in r²SCAN+rVV10 in VASP. The learned potential PET-MAD ranked its faces and endings, and with D3 chose the arrangement, and but for magnetic metals and some other magnets set the film's thinning and inner displacements and each slab's far face, which DFT holds as they are. r²SCAN+rVV10 in our DFT code (PAW, 480 eV, dipole correction) relaxed up to 6 Å on each side of the interface, and the same atoms of each slab alone, for up to three pairs of endings. The values are those of the pair with the highest work of separation less the cost of its two cuts, which is the potential's less what the bare slabs gain in DFT. Band edges are those of the unstrained bulk crystals in HSE06, plus any spin–orbit shift from r²SCAN in VASP, lined up by the atoms' potentials in each slab's middle, and followed to the interface along any field there.", "check_against_measurements": {"summary": "The barriers were compared with published measurements on 249 pairs, whatever face was measured and with a pair's two barriers related by its measured gap, and were 0.45 eV off for electrons and 0.53 for holes (root mean square), with the largest misses on wide gaps. Their differences between two substrates under one metal beat predicting none, though for electrons only narrowly without the gaps of over 5 eV, but those between two metals on one substrate didn't: they were 0.44 eV off against 0.38, though 70% of those measured at 0.2 eV or more had the right sign. The works were compared with those of 62 pairs, mostly from liquid drops on ceramics or glass and then raised by 28% (the median by which the solid metals' calculated surface energies exceed their liquids' measured surface tensions), and were 0.76 J/m² too high on average, most of all on nitrides, SiC and diamond, and their differences were worse than predicting none (1.04 against 0.54 J/m²). The dipole is unchecked. Where two metals' barriers were calculated to differ by 0.65 eV or more, the measured difference was typically a third of that, so a ranking of metals is the calculation's, and may not hold in real contacts. The 25 electron barriers that were calculated at 0.6 eV or less, with 1.5 eV or more for holes, were 0.5 eV too low on average. About a fifth of the library was added after this comparison: most of its magnets, ordered alloys and semimetals, every crystal of over 24 atoms, and those with Pr, Nd or a noble gas. Eleven electron barriers with those metals, seven of them Cr's, were then 0.77 eV off, or 0.43 without Cr on BN, which was 2.2 eV too low. Three more were stopped unfinished.", "properties": {"electron barrier": {"bar": "missed, with an error in a change of substrate of 0.63 eV, against a bar of 0.40 and 1.31 for predicting no change", "least_change_taken_as_resolved": "0.65 eV"}, "hole barrier": {"bar": "missed, with an error in a change of substrate of 0.80 eV, against a bar of 0.40 and 1.71 for predicting no change", "least_change_taken_as_resolved": "0.8 eV"}}, "failed": {"a barrier's change between two metals on one substrate": "an error of 0.44 eV, against a bar of 0.40 and 0.38 for predicting no change", "work of separation": "an error in a change of 1.04 J/m², against a bar of 0.45 and 0.54 for predicting no change"}}, "warnings": ["Nothing tests whether the two crystals would react, or whether this interface could be grown. Other faces, endings or oxygen contents can give very different values."], "caution": "Some of these results are doubtful; see the notes after them.", "substrate": {"formula": "ZnGa2Te4", "space_group": "I-4", "lattice_lengths_A": [5.977, 5.977, 11.822], "face": "(100)", "cells_in_the_ending": 1, "outer_planes_before_relaxing": "Te₂, ZnGa₂ at 1.6 Å, Te₄ at 3.1 Å", "hse06_gap_eV": 1.54, "r2scan_rvv10_gap_without_spin_orbit_coupling_eV": 1.39, "spin_orbit_coupling_included": true, "bare_ionisation_energy_eV": 5.7, "bare_electron_affinity_eV": 4.16}, "film": {"formula": "Pt", "space_group": "Fm-3m", "lattice_lengths_A": [3.935, 3.935, 3.935], "face": "(100)", "cells_in_the_ending": 1, "outer_planes_before_relaxing": "Pt, Pt at 2.0 Å", "note": "The lattice lengths are the unstrained crystal's, and the bare levels the strained film's.", "bare_work_function_eV": 5.82}, "fit": "18 cells of Pt(100) on 2 of ZnGa₂Te₄(100), with [010] along [001], in 141.3 Å² and 220 atoms; the film is strained by +1.3% and +0.1% in the plane and −1.1% along its normal", "values": {"electron_barrier_eV": 1.32, "hole_barrier_eV": 0.22, "work_of_separation_J_per_m2": 2.61, "shortest_distance_across_A": 2.41, "interface_dipole_eV": 0.34}, "standard_errors": {}, "definitions": {"electron_barrier_eV": "The substrate's conduction edge less the Fermi level.", "hole_barrier_eV": "The Fermi level less the substrate's valence edge.", "work_of_separation_J_per_m2": "The energy to part the interface into two relaxed slabs, with the film still strained.", "shortest_distance_across_A": "The shortest distance between an atom of the substrate and one of the film.", "interface_dipole_eV": "How far joining raises the film's levels against the substrate's, from where a common vacuum level puts them."}, "search": ["the learned potential PET-MAD, with D3's dispersion, relaxed 32 placings, and has a work of separation of 2.42 J/m² for this one", "ZnGa₂Te₄ ends, before relaxing and in one cell of its face, in Te₂, ZnGa₂ at 1.6 Å, Te₄ at 3.1 Å"], "other_endings": [], "bonding": "shortest distance across 2.41 Å (Pt–Ga, the film's atom first); contacts within 1.17 times their covalent radii and 0.7 Å of both atoms' shortest: Pt–Ga 11.3 per nm² at 2.41–2.86 Å, Pt–Zn 5.0 per nm² at 2.48–2.75 Å, Pt–Te 11.3 per nm² at 2.53–2.76 Å", "structure": {"cell_A": [[0.0, 11.822, 0.0], [-11.955, 0.0, 0.0], [0.0, 0.0, 48.0]], "symbols": "Te Te Zn Ga Ga Te Te Te Te Zn Ga Ga Te Te Te Te Zn Ga Ga Te Te Te Te Zn Ga Ga Te Te Te Te Zn Ga Ga Te Te Te Te Zn Ga Ga Te Te Te Te Zn Ga Ga Te Te Te Te Zn Ga Ga Te Te Te Te Zn Ga Ga Te Te Te Te Zn Ga Ga Te Te Te Te Zn Ga Ga Te Te Te Te Zn Ga Ga Te Te Te Te Zn Ga Ga Te Te Te Te Zn Ga Ga Te Te Te Te Zn Ga Ga Te Te Te Te Zn Ga Ga Te Te Pt Pt Pt Pt Pt Pt Pt Pt Pt Pt Pt Pt Pt Pt Pt Pt Pt Pt Pt Pt Pt Pt Pt Pt Pt Pt Pt Pt Pt Pt Pt Pt Pt Pt Pt Pt Pt Pt Pt Pt Pt Pt Pt Pt Pt Pt Pt Pt Pt Pt Pt Pt Pt Pt Pt Pt Pt Pt Pt Pt Pt Pt Pt Pt Pt Pt Pt Pt Pt Pt Pt Pt Pt Pt Pt Pt Pt Pt Pt Pt Pt Pt Pt Pt Pt Pt Pt Pt Pt Pt Pt Pt Pt Pt Pt Pt Pt Pt Pt Pt Pt Pt Pt Pt Pt Pt Pt Pt", "substrate_atoms": 112, "positions_from_the_learned_potential_A": [[-1.44, 7.31, 6.61], [-4.54, 10.42, 6.7], [-2.61, 6.39, 8.64], [-3.36, 11.37, 8.7], [-0.04, 8.8, 8.12], [-4.56, 1.61, 9.71], [-1.4, 4.33, 9.73], [-1.49, 10.18, 9.96], [-4.48, 7.57, 9.97], [-11.95, 0.04, 11.35], [-11.95, 5.9, 11.34], [-2.97, 2.97, 11.35], [-1.58, 7.49, 12.74], [-4.38, 10.25, 12.75], [-4.58, 4.33, 12.93], [-1.41, 1.58, 12.94], [-2.99, 5.91, 14.33], [-2.99, 11.82, 14.33], [-0.0, 8.87, 14.33], [-4.57, 1.58, 15.73], [-1.39, 4.33, 15.74], [-1.6, 10.25, 15.91], [-4.4, 7.49, 15.93], [-0.0, 11.82, 17.32], [-0.0, 5.91, 17.32], [-2.99, 2.96, 17.32], [-1.58, 7.49, 18.72], [-4.38, 10.25, 18.73], [-4.58, 4.33, 18.9], [-1.41, 1.58, 18.92], [-2.99, 5.91, 20.31], [-2.99, 11.82, 20.31], [-0.0, 8.87, 20.31], [-4.57, 1.58, 21.7], [-1.39, 4.33, 21.72], [-1.6, 10.25, 21.89], [-4.4, 7.49, 21.91], [-0.0, 11.82, 23.3], [-0.0, 5.91, 23.3], [-2.99, 2.96, 23.3], [-1.58, 7.49, 24.69], [-4.38, 10.25, 24.71], [-4.58, 4.33, 24.88], [-1.41, 1.58, 24.9], [-3.32, 6.21, 26.16], [-2.94, 11.76, 26.32], [-11.88, 8.81, 26.35], [-4.56, 1.33, 27.78], [-1.76, 5.06, 27.82], [-1.61, 10.1, 27.86], [-4.5, 7.73, 27.97], [-6.04, 10.14, 29.92], [-6.17, 6.46, 29.8], [-4.05, 0.35, 30.08], [-4.01, 4.05, 29.89], [-0.14, 0.21, 29.99], [-7.42, 7.31, 6.61], [-10.52, 10.42, 6.7], [-8.59, 6.39, 8.64], [-9.34, 11.37, 8.7], [-6.01, 8.8, 8.12], [-10.54, 1.61, 9.71], [-7.38, 4.33, 9.73], [-7.47, 10.18, 9.96], [-10.46, 7.57, 9.97], [-5.97, 0.04, 11.35], [-5.97, 5.9, 11.34], [-8.95, 2.97, 11.35], [-7.56, 7.49, 12.74], [-10.36, 10.25, 12.75], [-10.56, 4.33, 12.93], [-7.39, 1.58, 12.94], [-8.97, 5.91, 14.33], [-8.97, 11.82, 14.33], [-5.98, 8.87, 14.33], [-10.55, 1.58, 15.73], [-7.37, 4.33, 15.74], [-7.57, 10.25, 15.91], [-10.37, 7.49, 15.93], [-5.98, 11.82, 17.32], [-5.98, 5.91, 17.32], [-8.97, 2.96, 17.32], [-7.56, 7.49, 18.72], [-10.36, 10.25, 18.73], [-10.56, 4.33, 18.9], [-7.39, 1.58, 18.92], [-8.97, 5.91, 20.31], [-8.97, 11.82, 20.31], [-5.98, 8.87, 20.31], [-10.55, 1.58, 21.7], [-7.37, 4.33, 21.72], [-7.57, 10.25, 21.89], [-10.37, 7.49, 21.91], [-5.98, 11.82, 23.3], [-5.98, 5.91, 23.3], [-8.97, 2.96, 23.3], [-7.56, 7.49, 24.69], [-10.36, 10.25, 24.71], [-10.56, 4.33, 24.88], [-7.39, 1.58, 24.9], [-8.97, 5.94, 26.36], [-9.1, 0.09, 26.27], [-5.97, 8.86, 26.18], [-10.31, 1.77, 27.77], [-7.19, 4.59, 27.8], [-7.6, 10.12, 27.76], [-10.53, 7.25, 28.02], [-8.74, 8.42, 29.72], [-1.97, 6.61, 29.95], [-8.14, 4.26, 30.12], [-11.77, 4.18, 30.06], [-8.24, 0.62, 30.01], [-0.1, 4.29, 41.39], [-2.09, 4.29, 39.49], [-0.1, 4.29, 37.56], [-2.1, 4.31, 35.61], [-0.11, 4.3, 33.67], [-2.06, 4.28, 31.66], [-0.1, 0.35, 41.39], [-2.09, 0.35, 39.49], [-0.1, 0.35, 37.56], [-2.11, 0.32, 35.63], [-0.12, 0.33, 33.7], [-2.15, 0.3, 31.67], [-10.06, 2.32, 41.39], [-0.1, 2.32, 39.49], [-10.06, 2.32, 37.56], [-0.11, 2.32, 35.62], [-10.05, 2.34, 33.72], [-0.13, 2.25, 31.75], [-8.07, 4.29, 41.39], [-10.06, 4.29, 39.49], [-8.07, 4.29, 37.56], [-10.06, 4.32, 35.62], [-8.01, 4.35, 33.7], [-9.94, 4.38, 31.79], [-0.1, 8.23, 41.39], [-2.09, 8.23, 39.49], [-0.1, 8.23, 37.56], [-2.12, 8.22, 35.6], [-0.15, 8.19, 33.65], [-2.12, 8.31, 31.64], [-10.06, 10.2, 41.39], [-0.1, 10.2, 39.49], [-10.06, 10.2, 37.56], [-0.13, 10.18, 35.63], [-10.07, 10.19, 33.71], [-0.13, 10.11, 31.74], [-8.07, 0.35, 41.39], [-10.06, 0.35, 39.49], [-8.07, 0.35, 37.56], [-10.07, 0.34, 35.63], [-8.08, 0.35, 33.68], [-10.11, 0.31, 31.76], [-6.08, 2.32, 41.39], [-8.07, 2.32, 39.49], [-6.08, 2.32, 37.56], [-8.06, 2.33, 35.63], [-6.06, 2.34, 33.7], [-8.01, 2.42, 31.77], [-4.09, 4.29, 41.39], [-6.08, 4.29, 39.49], [-4.09, 4.29, 37.56], [-6.05, 4.32, 35.62], [-4.07, 4.33, 33.65], [-6.07, 4.37, 31.63], [-10.06, 6.26, 41.39], [-0.1, 6.26, 39.49], [-10.06, 6.26, 37.56], [-0.11, 6.26, 35.63], [-10.03, 6.29, 33.69], [-0.07, 6.33, 31.6], [-8.07, 8.23, 41.39], [-10.06, 8.23, 39.49], [-8.07, 8.23, 37.56], [-10.07, 8.23, 35.62], [-8.06, 8.25, 33.64], [-10.12, 8.26, 31.78], [-6.08, 10.2, 41.39], [-8.07, 10.2, 39.49], [-6.08, 10.2, 37.56], [-8.07, 10.2, 35.62], [-6.09, 10.19, 33.63], [-8.13, 10.18, 31.59], [-4.09, 0.35, 41.39], [-6.08, 0.35, 39.49], [-4.09, 0.35, 37.56], [-6.08, 0.34, 35.62], [-4.12, 0.33, 33.67], [-6.11, 0.35, 31.63], [-2.09, 2.32, 41.39], [-4.09, 2.32, 39.49], [-2.09, 2.32, 37.56], [-4.09, 2.32, 35.62], [-2.11, 2.3, 33.71], [-4.11, 2.26, 31.75], [-6.08, 6.26, 41.39], [-8.07, 6.26, 39.49], [-6.08, 6.26, 37.56], [-8.05, 6.29, 35.63], [-6.07, 6.29, 33.62], [-8.11, 6.42, 31.44], [-4.09, 8.23, 41.39], [-6.08, 8.23, 39.49], [-4.09, 8.23, 37.56], [-6.07, 8.23, 35.58], [-4.12, 8.2, 33.54], [-6.1, 8.25, 31.57], [-2.09, 10.2, 41.39], [-4.09, 10.2, 39.49], [-2.09, 10.2, 37.56], [-4.1, 10.18, 35.6], [-2.16, 10.17, 33.65], [-4.1, 10.16, 31.55], [-2.09, 6.26, 41.39], [-4.09, 6.26, 39.49], [-2.09, 6.26, 37.56], [-4.09, 6.28, 35.6], [-2.13, 6.26, 33.63], [-4.09, 6.3, 31.39]], "relaxed_positions_A": [[-1.44, 7.31, 6.61], [-4.54, 10.42, 6.7], [-2.61, 6.39, 8.64], [-3.36, 11.37, 8.7], [-0.04, 8.8, 8.12], [-4.56, 1.61, 9.71], [-1.4, 4.33, 9.73], [-1.49, 10.18, 9.96], [-4.48, 7.57, 9.97], [-11.95, 0.04, 11.35], [-11.95, 5.9, 11.34], [-2.97, 2.97, 11.35], [-1.58, 7.49, 12.74], [-4.38, 10.25, 12.75], [-4.58, 4.33, 12.93], [-1.41, 1.58, 12.94], [-2.99, 5.91, 14.33], [-2.99, 11.82, 14.33], [0.0, 8.87, 14.33], [-4.57, 1.58, 15.73], [-1.39, 4.33, 15.74], [-1.6, 10.25, 15.91], [-4.4, 7.49, 15.93], [0.0, 11.82, 17.32], [0.0, 5.91, 17.32], [-2.99, 2.96, 17.32], [-1.58, 7.49, 18.72], [-4.38, 10.25, 18.73], [-4.58, 4.33, 18.9], [-1.41, 1.58, 18.92], [-2.99, 5.91, 20.31], [-2.99, 11.82, 20.31], [0.0, 8.87, 20.31], [-4.57, 1.58, 21.7], [-1.39, 4.33, 21.72], [-1.6, 10.25, 21.89], [-4.4, 7.49, 21.91], [0.0, 11.82, 23.3], [0.0, 5.91, 23.3], [-2.99, 2.96, 23.3], [-1.58, 7.49, 24.69], [-4.38, 10.25, 24.71], [-4.58, 4.33, 24.88], [-1.41, 1.58, 24.9], [-3.33, 6.22, 26.17], [-2.92, 11.75, 26.31], [-11.88, 8.81, 26.34], [-4.54, 1.3, 27.78], [-1.78, 5.04, 27.85], [-1.61, 10.1, 27.85], [-4.51, 7.78, 27.97], [-6.01, 10.09, 29.94], [-6.15, 6.52, 29.81], [-4.06, 0.35, 30.11], [-4.07, 4.05, 29.95], [-0.15, 0.2, 30.02], [-7.42, 7.31, 6.61], [-10.52, 10.42, 6.7], [-8.59, 6.39, 8.64], [-9.34, 11.37, 8.7], [-6.01, 8.8, 8.12], [-10.54, 1.61, 9.71], [-7.38, 4.33, 9.73], [-7.47, 10.18, 9.96], [-10.46, 7.57, 9.97], [-5.97, 0.04, 11.35], [-5.97, 5.9, 11.34], [-8.95, 2.97, 11.35], [-7.56, 7.49, 12.74], [-10.36, 10.25, 12.75], [-10.56, 4.33, 12.93], [-7.39, 1.58, 12.94], [-8.97, 5.91, 14.33], [-8.97, 11.82, 14.33], [-5.98, 8.87, 14.33], [-10.55, 1.58, 15.73], [-7.37, 4.33, 15.74], [-7.57, 10.25, 15.91], [-10.37, 7.49, 15.93], [-5.98, 11.82, 17.32], [-5.98, 5.91, 17.32], [-8.97, 2.96, 17.32], [-7.56, 7.49, 18.72], [-10.36, 10.25, 18.73], [-10.56, 4.33, 18.9], [-7.39, 1.58, 18.92], [-8.97, 5.91, 20.31], [-8.97, 11.82, 20.31], [-5.98, 8.87, 20.31], [-10.55, 1.58, 21.7], [-7.37, 4.33, 21.72], [-7.57, 10.25, 21.89], [-10.37, 7.49, 21.91], [-5.98, 11.82, 23.3], [-5.98, 5.91, 23.3], [-8.97, 2.96, 23.3], [-7.56, 7.49, 24.69], [-10.36, 10.25, 24.71], [-10.56, 4.33, 24.88], [-7.39, 1.58, 24.9], [-8.97, 5.95, 26.35], [-9.12, 0.11, 26.26], [-5.99, 8.87, 26.18], [-10.25, 1.81, 27.79], [-7.18, 4.63, 27.81], [-7.61, 10.14, 27.76], [-10.57, 7.23, 27.99], [-8.8, 8.4, 29.69], [-1.99, 6.58, 29.99], [-8.14, 4.27, 30.13], [-11.79, 4.17, 30.11], [-8.22, 0.58, 30.04], [-0.1, 4.28, 41.41], [-2.09, 4.28, 39.52], [-0.1, 4.28, 37.58], [-2.1, 4.29, 35.66], [-0.12, 4.29, 33.71], [-2.07, 4.28, 31.69], [-0.1, 0.34, 41.41], [-2.09, 0.34, 39.52], [-0.1, 0.34, 37.58], [-2.1, 0.32, 35.66], [-0.11, 0.33, 33.73], [-2.14, 0.3, 31.71], [-10.06, 2.31, 41.41], [-0.1, 2.31, 39.52], [-10.06, 2.31, 37.58], [-0.1, 2.31, 35.66], [-10.05, 2.33, 33.76], [-0.12, 2.24, 31.8], [-8.07, 4.28, 41.41], [-10.06, 4.28, 39.52], [-8.07, 4.28, 37.58], [-10.06, 4.31, 35.65], [-8.02, 4.35, 33.72], [-9.94, 4.38, 31.82], [-0.1, 8.22, 41.41], [-2.09, 8.22, 39.52], [-0.1, 8.22, 37.58], [-2.11, 8.21, 35.63], [-0.13, 8.19, 33.69], [-2.1, 8.29, 31.68], [-10.06, 10.19, 41.41], [-0.1, 10.19, 39.52], [-10.06, 10.19, 37.58], [-0.12, 10.18, 35.66], [-10.06, 10.18, 33.75], [-0.13, 10.09, 31.73], [-8.07, 0.34, 41.41], [-10.06, 0.34, 39.52], [-8.07, 0.34, 37.58], [-10.06, 0.33, 35.66], [-8.07, 0.33, 33.71], [-10.1, 0.3, 31.79], [-6.08, 2.31, 41.41], [-8.07, 2.31, 39.52], [-6.08, 2.31, 37.58], [-8.06, 2.32, 35.66], [-6.07, 2.32, 33.74], [-8.03, 2.42, 31.78], [-4.08, 4.28, 41.41], [-6.08, 4.28, 39.52], [-4.08, 4.28, 37.58], [-6.06, 4.3, 35.66], [-4.07, 4.31, 33.69], [-6.09, 4.37, 31.69], [-10.06, 6.25, 41.41], [-0.1, 6.25, 39.52], [-10.06, 6.25, 37.58], [-0.11, 6.25, 35.66], [-10.03, 6.29, 33.72], [-0.07, 6.31, 31.65], [-8.07, 8.22, 41.41], [-10.06, 8.22, 39.52], [-8.07, 8.22, 37.58], [-10.07, 8.22, 35.66], [-8.05, 8.23, 33.67], [-10.12, 8.24, 31.79], [-6.08, 10.19, 41.41], [-8.07, 10.19, 39.52], [-6.08, 10.19, 37.58], [-8.06, 10.19, 35.66], [-6.08, 10.18, 33.68], [-8.11, 10.13, 31.61], [-4.08, 0.34, 41.41], [-6.08, 0.34, 39.52], [-4.08, 0.34, 37.58], [-6.07, 0.33, 35.66], [-4.11, 0.32, 33.69], [-6.1, 0.33, 31.67], [-2.09, 2.31, 41.41], [-4.08, 2.31, 39.52], [-2.09, 2.31, 37.58], [-4.09, 2.31, 35.66], [-2.11, 2.3, 33.75], [-4.11, 2.24, 31.79], [-6.08, 6.25, 41.41], [-8.07, 6.25, 39.52], [-6.08, 6.25, 37.58], [-8.05, 6.27, 35.66], [-6.06, 6.29, 33.67], [-8.09, 6.42, 31.46], [-4.08, 8.22, 41.41], [-6.08, 8.22, 39.52], [-4.08, 8.22, 37.58], [-6.07, 8.22, 35.63], [-4.11, 8.2, 33.6], [-6.09, 8.25, 31.64], [-2.09, 10.19, 41.41], [-4.08, 10.19, 39.52], [-2.09, 10.19, 37.58], [-4.09, 10.17, 35.64], [-2.14, 10.16, 33.69], [-4.07, 10.14, 31.6], [-2.09, 6.25, 41.41], [-4.08, 6.25, 39.52], [-2.09, 6.25, 37.58], [-4.08, 6.27, 35.65], [-2.12, 6.26, 33.68], [-4.11, 6.3, 31.46]], "largest_force_eV_per_A": 0.014}, "notes_on_the_results": {"known_limit": "An outer plane is only partly filled on ZnGa₂Te₄(100) (which keeps Te₂ of a plane of Te₄). Such a face's bare levels may be far from a real surface's, and so may the line-up where the crystals hardly bond. The crystals have begun to react or mix, which the values include, where atoms have lost at least half of their shortest bonds to their own crystal and are bonded to the other: 2 Ga of ZnGa₂Te₄ (from Te to Pt) and 3 Te of ZnGa₂Te₄ (from Ga to Pt). Against measurements of liquid metals on crystals with a gap, this method's works of separation did worse than predicting no change. They are those of ideal, clean faces, and can be many times the measured ones, above all on diamond, SiC and nitrides. Our DFT code often warns that a k-mesh, which is shifted off Γ, lacks the crystal's symmetry. For 107 bulk crystals with that warning, the HSE06 gaps were within 0.1 eV of VASP's. Its effect on the slabs is untested.", "warnings": ["The joined cell has rearranged, moving an atom of Zn in ZnGa₂Te₄ by 4.7 Å, and another search could end elsewhere."]}, "run_times": ["structure search with the learned potential PET-MAD and D3 (220 atoms): 858 s on 16 vCPUs (AMD EPYC).", "r²SCAN+rVV10 potentials and edges of a bulk crystal in our DFT code (7 atoms): 7 s on 16 vCPUs (AMD EPYC).", "HSE06 band edges of a bulk crystal in our DFT code (7 atoms): 13 s on 16 vCPUs (AMD EPYC).", "r²SCAN+rVV10 relaxation of a slab in our DFT code, 3 runs (108 to 220 atoms): 192 to 1,517 s each on 16 vCPUs (Intel Xeon).", "r²SCAN+rVV10 single point of a slab in our DFT code (220 atoms): 697 s on 60 vCPUs (AMD EPYC).", "r²SCAN+rVV10 single point of a slab in our DFT code, 2 runs (108 to 112 atoms): 243 to 407 s each on 16 vCPUs (AMD EPYC, Intel Xeon)."]}